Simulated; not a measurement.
{"formula": "Mg2Pt5Cu", "space_group": "I4/mmm", "property": "orbital make-up of the electronic states", "method": {"name": "r²SCAN, with Löwdin's projections of the states", "program": "our DFT code", "known_error": "In our tests on 61 crystals, our DFT code and VASP agreed within 0.05 eV on a centre and 1 point on a share nine times in ten, but another choice of orbitals often changes a share by 10 to 60% of itself, and typically moves a centre by 0.1 eV, or by 0.3 for an early metal's d and 0.7 for a metal's p."}, "notes": ["Our DFT code projects the states on free atoms' orbitals, made orthogonal by Löwdin's method, and our own script averages over energy, so counts and shares are approximate.", "A shell's centre is the mean energy of the middle 80% of its filled states, over all its element's atoms, and its marks are the means around their 10% and 90% points. Its count includes its share of the bonds, so a formally empty shell has one too.", "Energies are from the Fermi level, and states are counted down to −12 eV. A shell may have gaps between its marks, so its centre is a mean and needn't be a level. Weight in a distant band can pull a mark far out, and the centre too.", "Densities of states are of both spins, and are converged to about 5%, except beside narrow peaks and in dips. Those at the Fermi level are averaged over about 0.1 eV, so beside a steep edge they take in its tail.", "The rest of the states lies in shells that aren't named, such as most elements' outer s, or in no orbital, as between the atoms. Most metals' empty p shells aren't projected on, so their neighbours' counts and shares take in part of that weight.", "These states are calculated without spin–orbit coupling, which would split Pt 5d."], "structure": {"cell": {"a": 5.572, "c": 7.637}, "sites": [["Mg", "4c", 0, 0.5, 0], ["Pt", "2a", 0, 0, 0], ["Pt", "8f", 0.25, 0.25, 0.25], ["Cu", "2b", 0, 0, 0.5]], "relaxed_in": "r²SCAN", "starting_structure": "a guess, made by putting other elements into another crystal's structure, and relaxing or resizing it with learned potentials"}, "values": {"filled_shells": {"Pt 5d": {"electrons_per_atom": 9.1, "centre_eV": -3.23, "lower_mark_eV": -5.5, "upper_mark_eV": -1.0}, "Cu 3d": {"electrons_per_atom": 9.8, "centre_eV": -2.18, "lower_mark_eV": -3.8, "upper_mark_eV": -1.0}}, "states_at_the_fermi_level_per_eV_per_atom": 0.56, "mean_states_per_eV_per_atom_in_ranges_from_the_fermi_level": {"−1.5 to 0 eV": 0.96, "−0.3 to 0 eV": 0.58, "0 to 0.3 eV": 0.58, "0 to 1.5 eV": 0.27}, "shares_at_the_fermi_level_percent": {"Pt 5d": 64, "Cu 3d": 4, "the rest": 32}, "states_at_the_fermi_level_per_eV_per_atom_of_its_element": {"Pt 5d": 0.57, "Cu 3d": 0.17}}, "ground_state": {"method": "r²SCAN", "program": "our DFT code", "energy_above_hull_meV_per_atom": 0, "magnetic_order": "none"}, "notes_on_the_results": {"notes": ["Within 1.5 eV of the Fermi level the density of states, per eV and atom and averaged over about 0.1 eV, is highest (1.85) at the lower end of that range. Within 1.5 eV of the Fermi level it is lowest (0.10) at +1.35 eV."]}, "run_times": {"this_property": ["Our DFT code, r²SCAN single point with density of states (8 atoms, 9×9×9 k-mesh, 17×17×17 k-mesh for the density of states): 19 s on 16 vCPUs (AMD EPYC)."]}}